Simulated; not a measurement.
{"series": "Al5W (space group P6_322) with any excess held in solution", "what_changes": "the composition", "about": "These values are gathered from the members' own records, and the series may have further members that aren't given here. A pair of members is compared in the methods that have both. The methods disagree on it if two put it in opposite orders, each by more than any stated margin, and it's otherwise too close to tell if one is within that margin. Signs are counted likewise. A percentage is null where the mean size is within the margin. Agreement between methods doesn't show that they're right.", "quantities": [{"quantity": "the activation energy for carrying Al through the bulk, in the direction where it's least, in eV", "methods_and_checks": ["Plane-wave DFT, on the structures of each member's meta-GGA, which began from a learned potential's search. PBEsol and RPBE are single points. An activation energy is the slope of the net transport's Arrhenius plot at 300 °C, with dilute defects in equilibrium, and includes their formation. In a compound a tracer's can be lower. This method missed its lab check. The main method differed from the measured values of 12 energies of vacancies' formation and migration by 12% on average; 5 elements' activation energies of self-diffusion by 3% on average; 5 elements' diffusion coefficients at high temperatures by a factor of 6.9 on average (all too low); 7 tracers' activation energies in compounds by 27% on average (5 too high); and 4 tracers' diffusion coefficients in compounds by a factor of 110 on average (all too low). Those are in Al, Co, Cu, Mo, MoSi2, Ni2Si, Ni3Al, NiAl, TiAl and W, and we found no firm value for Ru, Rh or Ir. Only the compounds' tracers were outside our limits. Compounds were taken as exactly stoichiometric, though a slight excess of one element can move their energies by more than these misses."], "members": [{"member": "0.2 at.% more W", "note": "For the W antisite with a vacancy: The potential's search left paths untried or unsettled that might be lower.", "r²SCAN": 1.78, "PBEsol": 1.74, "RPBE": 1.55}, {"member": "stoichiometric", "note": "For the W antisite with a vacancy: The potential's search left paths untried or unsettled that might be lower.", "r²SCAN": 2.08, "PBEsol": 2.0, "RPBE": 1.83}, {"member": "0.2 at.% more Al", "r²SCAN": 2.33, "PBEsol": 2.25, "RPBE": 2.05}], "agreement": {"margin": 0.05, "all methods": {"on_each_member's_sign": {"agree": 3, "disagree": 0}, "on_each_pair's_order": {"agree": 3, "disagree": 0}}, "PBEsol against r²SCAN": {"on_each_member's_sign": {"agree": 3, "disagree": 0}, "on_each_pair's_order": {"agree": 3, "disagree": 0}, "mean_difference": -0.0667, "mean_absolute_difference_as_percent_of_the_mean_size": 3.2, "mean_absolute_difference_in_changes_between_members_as_percent_of_their_mean_size": 7.3}, "RPBE against r²SCAN": {"on_each_member's_sign": {"agree": 3, "disagree": 0}, "on_each_pair's_order": {"agree": 3, "disagree": 0}, "mean_difference": -0.253, "mean_absolute_difference_as_percent_of_the_mean_size": 12.3, "mean_absolute_difference_in_changes_between_members_as_percent_of_their_mean_size": 9.1}}}, {"quantity": "the activation energy for carrying W through the bulk, in the direction where it's least, in eV", "methods_and_checks": ["Plane-wave DFT, on the structures of each member's meta-GGA, which began from a learned potential's search. PBEsol and RPBE are single points. An activation energy is the slope of the net transport's Arrhenius plot at 300 °C, with dilute defects in equilibrium, and includes their formation. In a compound a tracer's can be lower. This method missed its lab check. The main method differed from the measured values of 12 energies of vacancies' formation and migration by 12% on average; 5 elements' activation energies of self-diffusion by 3% on average; 5 elements' diffusion coefficients at high temperatures by a factor of 6.9 on average (all too low); 7 tracers' activation energies in compounds by 27% on average (5 too high); and 4 tracers' diffusion coefficients in compounds by a factor of 110 on average (all too low). Those are in Al, Co, Cu, Mo, MoSi2, Ni2Si, Ni3Al, NiAl, TiAl and W, and we found no firm value for Ru, Rh or Ir. Only the compounds' tracers were outside our limits. Compounds were taken as exactly stoichiometric, though a slight excess of one element can move their energies by more than these misses."], "members": [{"member": "0.2 at.% more W", "note": "For the W antisite with a vacancy: The potential's search left paths untried or unsettled that might be lower.", "r²SCAN": 2.89, "PBEsol": 2.81, "RPBE": 2.54}, {"member": "stoichiometric", "note": "For the W antisite with a vacancy: The potential's search left paths untried or unsettled that might be lower.", "r²SCAN": 4.99, "PBEsol": 4.61, "RPBE": 4.48}, {"member": "0.2 at.% more Al", "r²SCAN": 5.17, "PBEsol": 4.93, "RPBE": 4.66}], "agreement": {"margin": 0.05, "all methods": {"on_each_member's_sign": {"agree": 3, "disagree": 0}, "on_each_pair's_order": {"agree": 3, "disagree": 0}}, "PBEsol against r²SCAN": {"on_each_member's_sign": {"agree": 3, "disagree": 0}, "on_each_pair's_order": {"agree": 3, "disagree": 0}, "mean_difference": -0.233, "mean_absolute_difference_as_percent_of_the_mean_size": 5.4, "mean_absolute_difference_in_changes_between_members_as_percent_of_their_mean_size": 13.2}, "RPBE against r²SCAN": {"on_each_member's_sign": {"agree": 3, "disagree": 0}, "on_each_pair's_order": {"agree": 3, "disagree": 0}, "mean_difference": -0.457, "mean_absolute_difference_as_percent_of_the_mean_size": 10.5, "mean_absolute_difference_in_changes_between_members_as_percent_of_their_mean_size": 7.0}}}, {"quantity": "the activation energy for carrying whole formula units through the bulk, in the direction where it's least, in eV", "methods_and_checks": ["Plane-wave DFT, on the structures of each member's meta-GGA, which began from a learned potential's search. PBEsol and RPBE are single points. An activation energy is the slope of the net transport's Arrhenius plot at 300 °C, with dilute defects in equilibrium, and includes their formation. In a compound a tracer's can be lower. This method missed its lab check. The main method differed from the measured values of 12 energies of vacancies' formation and migration by 12% on average; 5 elements' activation energies of self-diffusion by 3% on average; 5 elements' diffusion coefficients at high temperatures by a factor of 6.9 on average (all too low); 7 tracers' activation energies in compounds by 27% on average (5 too high); and 4 tracers' diffusion coefficients in compounds by a factor of 110 on average (all too low). Those are in Al, Co, Cu, Mo, MoSi2, Ni2Si, Ni3Al, NiAl, TiAl and W, and we found no firm value for Ru, Rh or Ir. Only the compounds' tracers were outside our limits. Compounds were taken as exactly stoichiometric, though a slight excess of one element can move their energies by more than these misses."], "members": [{"member": "0.2 at.% more W", "note": "For the W antisite with a vacancy: The potential's search left paths untried or unsettled that might be lower.", "r²SCAN": 2.89, "PBEsol": 2.81, "RPBE": 2.54}, {"member": "stoichiometric", "note": "For the W antisite with a vacancy: The potential's search left paths untried or unsettled that might be lower.", "r²SCAN": 4.99, "PBEsol": 4.61, "RPBE": 4.48}, {"member": "0.2 at.% more Al", "r²SCAN": 5.17, "PBEsol": 4.93, "RPBE": 4.66}], "agreement": {"margin": 0.05, "all methods": {"on_each_member's_sign": {"agree": 3, "disagree": 0}, "on_each_pair's_order": {"agree": 3, "disagree": 0}}, "PBEsol against r²SCAN": {"on_each_member's_sign": {"agree": 3, "disagree": 0}, "on_each_pair's_order": {"agree": 3, "disagree": 0}, "mean_difference": -0.233, "mean_absolute_difference_as_percent_of_the_mean_size": 5.4, "mean_absolute_difference_in_changes_between_members_as_percent_of_their_mean_size": 13.2}, "RPBE against r²SCAN": {"on_each_member's_sign": {"agree": 3, "disagree": 0}, "on_each_pair's_order": {"agree": 3, "disagree": 0}, "mean_difference": -0.457, "mean_absolute_difference_as_percent_of_the_mean_size": 10.5, "mean_absolute_difference_in_changes_between_members_as_percent_of_their_mean_size": 7.0}}}]}